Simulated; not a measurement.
{"property": "how strain changes a point defect's energies", "host": "diamond", "formula": "C", "defect": "O on a site of C paired with S on a site of C", "symbol": "O_C–S_C", "method": "Plane-wave PAW DFT, in a supercell of 256 sites with one k-point away from Γ, Gaussian smearing of 0.01 eV and no symmetry, at 0 K and without vibrations, dispersion or spin–orbit coupling. Each charge starts from its own lowest site, structure and spin, which a search of many sites, rebonded shapes and random moves had found in r²SCAN and HSE06, without strain and with an older build. Other low shapes or spins were tried again here, and any that came lower was taken. HSE06 relaxed the atoms to 0.005 eV/Å without strain, and to 0.01 at each strain of the series. DD-r²SCAN and r²SCAN each moved the atoms again, without strain. Each method has its own lattice and elastic constants, and its cutoff's middle is 510 eV in HSE06, 570 eV in DD-r²SCAN and 570 eV in r²SCAN. DD-r²SCAN is a dielectric-dependent global hybrid on r²SCAN, whose 17.3% of exact exchange is the inverse of r²SCAN's optical permittivity. G₀W₀ gives only the slope of the host's gap, on r²SCAN's orbitals and lattice and among 6×6×6 k-points. Each relaxed cell was searched for lower electronic states, with an open shell's net spin held. A strained one starts from the unstrained structure and magnetic order, so another form may come lower under strain. Dipoles come from the stress less the perfect supercell's, averaged over the defect's own symmetry. Charged formation energies have Kumagai and Oba's correction, with r²SCAN's static permittivity and its slope in the strain. Their dipoles take the band edge's own slope, in place of the program's estimated offset.", "known_error": "Against measurements, and as a share of their mean size, HSE06 missed the volumes of 12 dopants in Si, Ge, GaAs and diamond by 20% on average, the pressure shifts of 16 levels in Si, Ge, GaAs and InP by 19%, and the traceless dipoles of 6 defects in Si and diamond by 26%, with every clear sign right. Most of those levels' shifts are largely the band's own. No other host was checked, and so no oxide or nitride.", "definitions": "Strain and stress are positive in tension. The conventional cell's a lies along x and its b in the plane of x and y, and tensors are listed as xx, yy, zz, yz, xz and xy. The elastic dipole is minus the formation energy's slope in the strain, with the atoms' chemical potentials fixed. The relaxation volume is that energy's slope in the pressure, where 1 Å³ is 6.24 meV/GPa. It's the crystal's change of volume at a fixed number of sites. An atom's listed neighbours are only its nearest, and may leave out bonds that are over about a tenth longer. A charged defect's values depend on where its electrons go, and have the Fermi level tied to the valence band's top unless they name the conduction band. Where a strain splits either edge, dipoles and slopes take its mean, while the series takes the highest valence state and the lowest conduction one. Under biaxial strain the crystal is a film on the named plane with a free face, and under uniaxial stress a bar along the named direction with free sides, both by linear elasticity. Slopes are for the printed orientation under each equivalent plane or direction. The series takes at each sign the one that lowers the energy most, as if the defect could turn. Each charge is oriented and turned by itself, so the difference of two charges' printed slopes needn't be a level's.", "notes": ["By the search it can also take the charge -2, -1 and 0, at which it wasn't strained."], "host_crystal": {"space_group": "Fd-3m", "a_b_c_Å": {"HSE06": [3.546, 3.546, 3.546], "DD-r²SCAN": [3.546, 3.546, 3.546], "r²SCAN": [3.56, 3.56, 3.56]}, "volume_per_atom_Å3": {"HSE06": 5.57, "DD-r²SCAN": 5.57, "r²SCAN": 5.64}, "bulk_modulus_GPa": {"HSE06": 470, "DD-r²SCAN": 471, "r²SCAN": 451}, "elastic_constants_in_HSE06_GPa": {"C11": 1138, "C12": 137, "C44": 609}, "band_gap_eV": {"HSE06": 5.33, "DD-r²SCAN": 5.62, "r²SCAN": 4.36}, "gap_under_pressure_meV_per_GPa": {"HSE06": 5.3, "DD-r²SCAN": 5.5, "r²SCAN": 5.2, "G₀W₀": 6.2}, "dipole_to_add_per_unit_charge_for_the_conduction_band_in_HSE06_eV": [2.5, 2.5, 2.5, 0.0, 0.0, 0.0]}, "states": [{"charge": 2, "net_spin_μB": 0, "structure_in_HSE06": {"point_group_within_0.04_Å": "3m", "in_words": "One O has 3 C at 1.50 Å, and lies 0.55 Å from a site of C, which in the perfect crystal has 4 neighbours at a mean 1.53 Å. One S has 3 C at 1.68 Å, and lies on a site of C, which in the perfect crystal has 4 neighbours at a mean 1.53 Å.", "nearest_atoms_Å": ["O -0.62 0.62 -0.62", "S 0.62 -0.62 0.62", "C 0.56 1.28 -1.28", "C -1.28 -0.56 -1.28", "C -1.28 1.28 0.56", "C 1.58 -1.58 -0.36", "C -0.36 -1.58 1.58", "C 1.58 0.36 1.58"]}, "Bader_charges_and_volumes_in_HSE06": "O -1.06 e and 6.7 Å³; S +0.43 e and 9.7 Å³", "elastic_dipole_eV": {"HSE06": [29.3, 29.3, 29.3, -9.7, 9.7, -9.7], "DD-r²SCAN": [29.9, 29.9, 29.9, -9.8, 9.8, -9.8], "r²SCAN": [29.7, 29.7, 29.7, -9.3, 9.3, -9.3]}, "relaxation_volume_Å3": {"HSE06": 10.0, "DD-r²SCAN": 10.2, "r²SCAN": 10.5}, "relaxation_volume_with_the_Fermi_level_at_the_conduction_band_Å3": {"HSE06": 11.7, "DD-r²SCAN": 11.9, "r²SCAN": 12.2}, "slopes_of_the_formation_energy": {"meV_per_%_of_biaxial_strain": {"(0 0 1), (0 1 0), (1 0 0)": {"HSE06": -515, "DD-r²SCAN": -531, "r²SCAN": -529}}, "meV_per_%_of_strain_under_uniaxial_stress": {"[1 1 0], [1 0 -1], [0 1 1]": {"HSE06": -157, "DD-r²SCAN": -164, "r²SCAN": -167}, "[1 -1 0], [1 0 1], [0 1 -1]": {"HSE06": -353, "DD-r²SCAN": -361, "r²SCAN": -355}}}}, {"charge": 1, "net_spin_μB": 1, "structure_in_HSE06": {"point_group_within_0.04_Å": "m", "in_words": "One O has 2 C at 1.38 Å, and lies 0.61 Å from a site of C, which in the perfect crystal has 4 neighbours at a mean 1.53 Å. One S has 3 C at 1.67 to 1.71 Å, and lies on a site of C, which in the perfect crystal has 4 neighbours at a mean 1.53 Å. The largest moments, in μB, are 0.51 on C and 0.10 on O.", "nearest_atoms_Å": ["O -0.53 0.53 -0.75", "S 0.53 -0.53 0.75", "C -1.25 -0.53 -1.25", "C 0.53 1.25 -1.25", "C -0.40 -1.54 1.71", "C 1.54 0.40 1.71", "C 1.51 -1.51 -0.25", "C -1.37 1.37 0.87"]}, "Bader_charges_and_volumes_in_HSE06": "O -1.21 e and 6.9 Å³; S +0.51 e and 9.6 Å³", "elastic_dipole_eV": {"HSE06": [25.1, 25.1, 49.0, -2.7, 2.7, -7.0], "DD-r²SCAN": [25.5, 25.5, 50.0, -2.8, 2.8, -7.1], "r²SCAN": [25.0, 25.0, 49.0, -2.7, 2.7, -6.8]}, "relaxation_volume_Å3": {"HSE06": 11.3, "DD-r²SCAN": 11.4, "r²SCAN": 11.7}, "relaxation_volume_with_the_Fermi_level_at_the_conduction_band_Å3": {"HSE06": 12.1, "DD-r²SCAN": 12.3, "r²SCAN": 12.5}, "slopes_of_the_formation_energy": {"meV_per_%_of_biaxial_strain": {"(0 0 1)": {"HSE06": -385, "DD-r²SCAN": -399, "r²SCAN": -394}, "(0 1 0), (1 0 0)": {"HSE06": -680, "DD-r²SCAN": -699, "r²SCAN": -687}}, "meV_per_%_of_strain_under_uniaxial_stress": {"[1 1 0]": {"HSE06": -120, "DD-r²SCAN": -125, "r²SCAN": -125}, "[1 -1 0]": {"HSE06": -261, "DD-r²SCAN": -269, "r²SCAN": -263}, "[1 0 -1], [0 1 1]": {"HSE06": -309, "DD-r²SCAN": -318, "r²SCAN": -312}, "[1 0 1], [0 1 -1]": {"HSE06": -365, "DD-r²SCAN": -374, "r²SCAN": -366}}}}], "levels": [{"transition": "(+2/+1)", "above_the_valence_band_eV": {"HSE06": 1.29, "DD-r²SCAN": 1.27, "r²SCAN": 0.65}, "growth_of_its_distance_from_the_valence_band_meV_per_GPa": {"HSE06": 8, "DD-r²SCAN": 8, "r²SCAN": 7}, "growth_of_its_distance_from_the_conduction_band_meV_per_GPa": {"HSE06": -3, "DD-r²SCAN": -3, "r²SCAN": -2}}], "agreement_of_the_methods": "Each of the defect's volumes and slopes has 3 methods. Of the 14 that aren't close to zero, they agree on every sign, and their range is a median 4% of the largest size. They agree on the order of the charges' volumes.", "series_in_HSE06": {"hydrostatic_pressure": {"volume_change_%": [-1.5, 0.0, 1.5], "pressure_GPa": [7.27, 0.0, -6.85], "band_gap_eV": [5.366, 5.328, 5.291], "charge_+2": {"change_in_formation_energy_meV": [445, 0, -435], "the_same_at_the_conduction_band_meV": [521, 0, -509], "mean_distance_from_O_to_its_3_nearest_C_Å": [1.495, 1.504, 1.513], "mean_distance_from_S_to_its_3_nearest_C_Å": [1.671, 1.678, 1.686]}, "charge_+1": {"change_in_formation_energy_meV": [501, 0, -492], "the_same_at_the_conduction_band_meV": [539, 0, -529], "mean_distance_from_O_to_its_2_nearest_C_Å": [1.376, 1.38, 1.385], "mean_distance_from_S_to_its_3_nearest_C_Å": [1.68, 1.687, 1.694]}, "(+2/+1)_above_the_valence_band_eV": [1.351, 1.295, 1.239]}, "biaxial_strain_on_(0 0 1)_unless_another_is_named": {"strain_%": [-2.0, -1.0, 0.0, 1.0, 2.0], "stress_GPa": [-26.73, -12.88, 0.0, 11.97, 23.08], "volume_change_per_unit_strain": 1.76, "band_gap_eV": [5.069, 5.2, 5.328, 4.952, 4.591], "rise_of_the_valence_top_beyond_its_mean_slope_meV": [146, 69, 0, 130, 254], "what_spin–orbit_coupling_would_add_to_that_rise_meV": [0, 0, 0, -5, -5], "charge_+2": {"change_in_formation_energy_meV": [1305, 651, 0, -261, -540], "the_same_at_the_conduction_band_meV": [787, 395, 0, -1013, -2014], "mean_distance_from_O_to_its_3_nearest_C_Å": [1.485, 1.494, 1.504, 1.515, 1.526], "mean_distance_from_S_to_its_3_nearest_C_Å": [1.661, 1.67, 1.678, 1.687, 1.696]}, "charge_+1": {"plane": ["(0 0 1)", "(0 0 1)", null, "(0 1 0)", "(0 1 0)"], "change_in_formation_energy_meV": [882, 446, 0, -555, -1120], "the_same_at_the_conduction_band_meV": [623, 318, 0, -931, -1858], "mean_distance_from_O_to_its_2_nearest_C_Å": [1.359, 1.369, 1.38, 1.383, 1.386], "mean_distance_from_S_to_its_3_nearest_C_Å": [1.674, 1.68, 1.687, 1.696, 1.706]}, "(+2/+1)_above_the_valence_band_eV": [0.872, 1.09, 1.295, 1.001, 0.715]}, "uniaxial_stress_along_[1 1 0]_unless_another_is_named": {"strain_%": [-1.0, 0.0, 1.0], "stress_GPa": [-12.67, 0.0, 11.93], "volume_change_per_unit_strain": 0.87, "band_gap_eV": [5.247, 5.328, 5.13], "rise_of_the_valence_top_beyond_its_mean_slope_meV": [52, 0, 63], "what_spin–orbit_coupling_would_add_to_that_rise_meV": [-4, 0, -4], "charge_+2": {"direction": ["[1 1 0]", null, "[1 -1 0]"], "change_in_formation_energy_meV": [260, 0, -232], "the_same_at_the_conduction_band_meV": [98, 0, -629], "mean_distance_from_O_to_its_3_nearest_C_Å": [1.496, 1.504, 1.506], "mean_distance_from_S_to_its_3_nearest_C_Å": [1.673, 1.678, 1.681]}, "charge_+1": {"direction": ["[1 1 0]", null, "[1 0 1]"], "change_in_formation_energy_meV": [171, 0, -309], "the_same_at_the_conduction_band_meV": [90, 0, -507], "mean_distance_from_O_to_its_2_nearest_C_Å": [1.373, 1.38, 1.381], "mean_distance_from_S_to_its_3_nearest_C_Å": [1.682, 1.687, 1.69]}, "(+2/+1)_above_the_valence_band_eV": [1.206, 1.295, 1.218]}}, "run_times": ["HSE06 relaxation and search for lower states of the perfect supercell, in the DFT code (256 atoms): 982 s on 8 vCPUs (AMD EPYC).", "HSE06 relaxation and search for lower states, in the DFT code, 2 runs (256 atoms): 26 to 27 s each on one H100.", "HSE06 relaxations and searches for lower states under strain of the perfect supercell, in the DFT code, 5 runs (256 atoms): 34 to 77 s each on one H200.", "HSE06 relaxations and searches for lower states under strain, in the DFT code, 2 runs (256 atoms): 146 to 158 s each on one H100.", "r²SCAN relaxation and search for lower states of the perfect supercell, in the DFT code (256 atoms): 198 s on 8 vCPUs (AMD EPYC).", "r²SCAN relaxation, in the DFT code, 2 runs (256 atoms): 114 to 168 s each on 8 vCPUs (AMD EPYC 9755).", "HSE06 relaxations and searches for lower states under strain of the perfect supercell, in the DFT code (256 atoms): 67 s on one H100.", "DD-r²SCAN relaxation and search for lower states of the perfect supercell, in the DFT code (256 atoms): 31 s on one H200.", "DD-r²SCAN relaxation and search for lower states, in the DFT code, 2 runs (256 atoms): 30 to 54 s each on one H100.", "r²SCAN relaxation and search for lower states, in the DFT code, 2 runs (256 atoms): 175 to 271 s each on 8 vCPUs (AMD EPYC 9755, Intel Xeon 6975P-C)."]}